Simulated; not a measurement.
{"formula": "Cs5As2At", "space_group": "I4/mcm", "property": "Bader charges", "method": {"name": "r²SCAN+rVV10, with Bader's analysis of the density", "program": "our DFT code", "known_error": "In our tests on over 100 crystals, our DFT code's and VASP's mean charges of an element differed by 0.01 e in the median, and by about 0.3 e at most, in perchlorates, where our DFT code's match a calculation with all the electrons."}, "notes": ["A Bader charge is not an oxidation state: in a salt it's usually smaller, and in an alloy it also counts how the atoms share the space.", "Our own script averages the atoms' charges, and gives any maximum of the density on a bond between two like atoms of a non-metal or metalloid to those atoms.", "The values leave out spin–orbit coupling.", "The remaining notes are on the crystal's structure and ground state.", "Nearly all the compounds of At from which the hull is built are copies of like elements' compounds, so a missing competing phase is likelier than usual.", "Spin–orbit coupling, left out unless a result names it, is strong in At. In our r²SCAN tests it raised four astatides' formation energies by 0.2 eV per At atom, lowered KAtF₄'s by as much, and narrowed the astatides' gaps by up to 0.9 eV."], "caution": "The crystal's structure or ground state is in some doubt; see the notes after the results.", "values": {"mean_charges_e": {"Cs": 0.68, "As": -1.3, "At": -0.8}, "mean_basin_volumes_Å3": {"Cs": 41.9, "As": 45.7, "At": 62.4}}, "structure": {"cell": {"a": 9.483, "c": 16.713}, "sites": [["Cs", "4c", 0, 0, 0], ["Cs", "16l", 0.1818, 0.6818, 0.1326], ["As", "8h", 0.404, 0.904, 0], ["At", "4a", 0, 0, 0.25]], "relaxed_in": "r²SCAN+rVV10", "starting_structure": "a guess, made by putting other elements into another crystal's structure, with its cell estimated from like compounds, by learned potentials and a fit to DFT's volumes"}, "ground_state": {"method": "r²SCAN+rVV10", "program": "our DFT code", "energy_above_hull_meV_per_atom": 6, "magnetic_order": "none"}, "notes_on_the_results": {"notes": ["The basins leave out 3% of the cell, where the density is under 0.001 electrons per bohr³.", "The remaining notes are on the crystal's structure and ground state.", "In r²SCAN+rVV10, a gap as narrow as this crystal's is often half the real one, or less."]}, "run_times": {"this_property": ["Our DFT code, r²SCAN+rVV10 single point with Bader charges (16 atoms, 75 k-points): 28 s on 16 vCPUs (Intel Xeon)."]}}